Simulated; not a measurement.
{"subject": "The ideal tensile strength of the Σ9 (114)[1-10] symmetric tilt boundary of Mo (bcc), with H as an interstitial", "series": ["Tensile strength of the Σ9 (114)[1-10] symmetric tilt boundary of Mo (bcc) with guests, at 4.7 atoms per nm²", "Tensile strength of grain boundaries of Mo (bcc) with H"], "method": "Plane-wave PAW DFT in VASP 6.6.1 (our patched build, which its runs name), at 0 K, without vibrations or spin–orbit coupling. A periodic bicrystal is stretched along its boundaries' normal, with its width held at the bulk's and no shear strain, and its atoms are relaxed at each step. The strength is the highest normal stress on that path. r²SCAN, PBEsol and RPBE each have a path of their own, on their own lattice and with their own random shaking. The cell is too small for a crack or a dislocation to start locally, so this is an ideal strength, far above a real one. The cell has 36 sites, is 4.5 Å across at its narrowest, and has two equivalent boundaries about 14 Å apart. Their starting form was proposed by a search on potentials, relaxed by DFT in our DFT code, and scaled to VASP's lattice. Strains count from that clean cell's height. Each boundary has one H atom for every 0.21 nm², started at the site that was lowest for it in a wider cell, though another may be lower at this coverage. Whether so much would gather there isn't tested. A large guest's path starts compressed, and that of a small one on a site may start stretched. The clean boundary is pulled in the same cell, which may be wider than its smallest repeat, and so weaker. The steps are of 3% strain, until the stress has fallen by a fifth, or for three steps after its highest. Two more, of 1.5% and 0.75%, then start from the highest point so far. Each step's start is shaken by 0.02 Å, and relaxed without symmetry, by an optimiser of ours, to 0.008 eV/Å, or until its stress is 30% under the highest. So a stress that is marked as not fully relaxed shows only where we stopped, and might have fallen to nothing. No test for saddles follows, and the highest point usually lies slightly past an instability. The datasets are H and Mo_sv, the cutoff is 450 eV, and the Gaussian smearing is 0.15 eV. The bicrystal's mesh is 7×6×1. Stresses are corrected for the basis's own (Pulay) stress, which was found from the bulk's energies, and is +0.2 GPa in r²SCAN. The k-points that are listed for the lattice's runs are counted before the crystal's symmetry reduced them. The paths have no spin. r²SCAN's highest point is also solved from a start with parallel moments on its transition metals, though a rough first run in PBEsol can remove weak ones.", "known_errors": "In our tests, other shaking and a finer k-mesh changed 15 strengths of six boundaries by a median 2%, but one by over 10% (Cu with Bi), and moved Cu's stresses before the peak by up to 9% of its strength, and Al's by about 5%. Merely rerunning an Ir boundary that rearranges changed its strength by up to 12%. Doubling the cell's narrow side lowered the strength of Mo's Σ5 (310) by 11%, and made the Σ3 (111) of Mo and W give way sooner too, but didn't change that of NiAl's Σ5 (310). A second code, our DFT code, with the unstretched cell's height and shear relaxed, gave seven r²SCAN strengths from 5% lower to 0.5% higher. ", "lab_check": "This sort passed its lab check, of the sign of a guest's effect in metals, but with no margin. By the median of two or three boundaries, r²SCAN had the right sign for 36 of 37 pairs of guest and metal that mechanical tests find embrittled, and for 4 of 6 that they find strengthened. Three of those six changes are within 2% of zero, and it wrongly has Th weaken Ir by about 30%. Two more pairs had too few values. Most of the measurements are loose, and the strengths' sizes are unchecked.", "the_clean_boundary": {"strain_percent_and_stress_GPa": {"r²SCAN": [[0.0, 0.1], [3.0, 9.8], [6.0, 17.8], [9.0, 23.9], [12.0, 27.4], [12.75, 15.8, "not fully relaxed"], [13.5, 19.1, "not fully relaxed"], [15.0, 14.6, "not fully relaxed"]], "PBEsol": [[0.0, 0.2], [3.0, 10.2], [6.0, 18.5], [9.0, 24.8], [12.0, 29.0], [13.5, 29.6], [14.25, 20.3, "not fully relaxed"], [15.0, 14.4, "not fully relaxed"]], "RPBE": [[0.0, -0.3], [3.0, 8.6], [6.0, 16.0], [9.0, 21.6], [12.0, 24.8], [12.75, 24.6], [13.5, 16.9, "not fully relaxed"], [15.0, 15.5, "not fully relaxed"]]}, "strength_GPa": {"r²SCAN": 27.4, "PBEsol": 29.6, "RPBE": 24.8}, "r²SCAN_at_the_highest_stress": {"mean_sideways_stress_GPa": 14.5, "shear_stress_on_the_plane_GPa": 0.0}, "r²SCAN_structures": {"most_stretched_bond": {"atoms": "Mo–Mo", "length_A": {"at_0_percent": 3.12, "at_the_highest_stress": 3.89}, "its_nearer_atom_from_a_boundary_A": 0.3}, "roomiest_hole": {"at_0_percent": {"radius_to_the_nearest_nucleus_A": 2.1, "that_atom's_first_distance_from_a_boundary_A": 1}, "at_the_highest_stress": {"radius_to_the_nearest_nucleus_A": 2.4, "that_atom's_first_distance_from_a_boundary_A": 0}, "at_15_percent_not_fully_relaxed": {"radius_to_the_nearest_nucleus_A": 2.8, "that_atom's_first_distance_from_a_boundary_A": 3}}, "largest_sideways_slip_between_neighbours_A": {"at_the_highest_stress": 0.2, "at_15_percent_not_fully_relaxed": 0.6}}}, "the_boundary_with_H": {"strain_percent_and_stress_GPa": {"r²SCAN": [[0.0, -1.5], [3.0, 8.9], [6.0, 17.4], [9.0, 23.7], [12.0, 27.7], [13.5, 27.8], [14.25, 18.9, "not fully relaxed"], [15.0, 16.4, "not fully relaxed"]], "PBEsol": [[0.0, -1.6], [3.0, 10.0], [6.0, 18.2], [9.0, 24.7], [12.0, 29.1], [13.5, 30.2], [14.25, 19.1, "not fully relaxed"], [15.0, 17.2, "not fully relaxed"]], "RPBE": [[0.0, -1.7], [3.0, 8.0], [6.0, 15.7], [9.0, 21.4], [12.0, 25.0], [12.75, 25.4], [13.5, 24.8], [15.0, 15.0, "not fully relaxed"]]}, "strength_GPa": {"r²SCAN": 27.8, "PBEsol": 30.2, "RPBE": 25.4}, "r²SCAN_at_the_highest_stress": {"mean_sideways_stress_GPa": 14.2, "shear_stress_on_the_plane_GPa": 0.2}, "r²SCAN_structures": {"most_stretched_bond": {"atoms": "H–Mo", "length_A": {"at_0_percent": 2.14, "at_the_highest_stress": 3.24}, "its_nearer_atom_from_a_boundary_A": 0.1}, "roomiest_hole": {"at_0_percent": {"radius_to_the_nearest_nucleus_A": 1.9, "that_atom's_first_distance_from_a_boundary_A": 3}, "at_the_highest_stress": {"radius_to_the_nearest_nucleus_A": 2.5, "that_atom's_first_distance_from_a_boundary_A": 0}, "at_15_percent_not_fully_relaxed": {"radius_to_the_nearest_nucleus_A": 2.7, "that_atom's_first_distance_from_a_boundary_A": 0}}, "largest_sideways_slip_between_neighbours_A": {"at_the_highest_stress": 0.4, "at_15_percent_not_fully_relaxed": 0.6}}}, "result": {"strength_GPa": {"r²SCAN": 27.8, "PBEsol": 30.2, "RPBE": 25.4}, "change_from_the_clean_boundary_percent": {"r²SCAN": 1.7, "PBEsol": 2.0, "RPBE": 2.4}, "agreement": "The methods span 16% of the highest strength. In r²SCAN, PBEsol and RPBE it's within 10% of the clean boundary, which is too close to tell."}, "structure": {"about": "The bicrystal at its highest stress, relaxed in r²SCAN, in Cartesian Å. Its boundaries began near 0.5 and 0.0 of its height.", "cell": [[4.462, 0.0, 0.0], [-2.231, 4.733, 0.0], [0.0, 0.0, 31.022]], "atoms": ["Mo 1.11 3.38 0.02", "Mo 1.15 0.91 -0.87", "Mo -1.12 2.93 1.90", "Mo 3.34 0.44 2.75", "Mo 1.11 2.54 3.42", "Mo 1.12 -0.06 4.22", "Mo 3.35 2.02 5.09", "Mo 1.12 4.15 5.89", "Mo 1.12 1.56 6.67", "Mo -1.11 3.69 7.44", "Mo 3.35 1.05 8.31", "Mo 1.12 3.18 9.08", "Mo 1.12 0.58 9.86", "Mo -1.11 2.72 10.67", "Mo 3.36 0.07 11.53", "Mo 1.13 2.20 12.33", "Mo -1.10 4.30 13.01", "Mo 3.36 1.81 13.85", "Mo 1.13 1.36 15.75", "Mo 1.09 3.82 16.64", "Mo 3.35 1.73 17.35", "Mo -1.11 4.32 18.16", "Mo 1.12 2.24 18.98", "Mo 1.12 4.83 19.81", "Mo -1.12 2.69 20.59", "Mo 1.12 0.56 21.37", "Mo 1.12 3.19 22.20", "Mo 3.35 1.06 23.00", "Mo -1.11 3.67 23.79", "Mo 1.12 1.55 24.59", "Mo 1.12 4.18 25.42", "Mo 3.35 2.05 26.20", "Mo -1.11 4.64 26.98", "Mo 1.12 2.50 27.81", "Mo 3.35 0.42 28.63", "Mo -1.11 3.01 29.44", "H -0.95 4.17 16.24", "H 3.19 0.57 -0.47"]}, "run_times": ["r²SCAN stresses of the perfect crystal, for its lattice, in VASP (1 atoms): 109 s on 16 vCPUs (AMD EPYC).", "PBEsol stresses of the perfect crystal, for its lattice, in VASP (1 atoms): 48 s on 16 vCPUs (AMD EPYC).", "RPBE stresses of the perfect crystal, for its lattice, in VASP (1 atoms): 51 s on 16 vCPUs (AMD EPYC).", "r²SCAN relaxation in VASP, 16 runs (36 to 38 atoms): 879 to 3,855 s each on 32 vCPUs (AMD EPYC, Intel Xeon).", "r²SCAN single point from other starting moments in VASP, 2 runs (36 to 38 atoms): 1,116 to 1,220 s each on 32 vCPUs (Intel Xeon).", "PBEsol relaxation in VASP, 16 runs (36 to 38 atoms): 387 to 1,866 s each on 32 vCPUs (AMD EPYC, Intel Xeon).", "RPBE relaxation in VASP, 16 runs (36 to 38 atoms): 559 to 2,332 s each on 32 vCPUs (AMD EPYC, Intel Xeon)."]}